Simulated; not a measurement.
{"series": "Adsorption of ammonia and the methylamines on a free monolayer of MoS₂, beyond DFT", "what_changes": "the number of methyl groups", "about": "These values are gathered from the members' own records, and the series may have further members that aren't given here. A pair of members is compared in the methods that have both. The methods disagree on it if two put it in opposite orders, each by more than any stated margin, and it's otherwise too close to tell if one is within that margin. Signs are counted likewise. A percentage is null where the mean size is within the margin. Agreement between methods doesn't show that they're right.", "quantities": [{"quantity": "adsorption energy, in eV", "methods_and_checks": ["Plane-wave PAW DFT, with one adsorbate in a periodic slab's cell. A learned potential proposed the poses, r²SCAN+rVV10 relaxed the best, and the other functionals took its lowest structure, which they relaxed again on metals and left as it was elsewhere, so another form may be lower in them. Each value is for the lowest structure found in which the adsorbate stays whole, counted from the clean slab and the free adsorbate, and is negative for binding. A member that reacted in every start, or in effect in its lowest structure, is missing. Reactions weren't searched for and no barrier was calculated, so a member with no remark on a lower product may be only metastable too. Members can also differ in their cell, as each one's coverage shows, and unlike surfaces in their slab's thickness and in how fully they're ended. The methods beyond DFT are single points on r²SCAN+rVV10's structures. The RPA takes the whole slab and PBEsol's orbitals, and rSE adds renormalised single excitations. A CCSD(T)-corrected value is RPA+rSE's on the slab, or failing that r²SCAN+rVV10's, plus CCSD(T)'s difference from it on a capped cluster."], "members": [{"member": "NH3", "note": "0.7 per nm²; no bond to the surface; in r²SCAN+rVV10 its class is unchecked against measurements; in RPA+rSE its class is unchecked against measurements; a value beyond DFT has a doubt", "RPA+rSE": -0.18, "RPA": -0.09, "r²SCAN+rVV10": -0.17, "rev-vdW-DF2": -0.17, "RPBE-D3": -0.15, "HSE06-D3": -0.19, "ωB97M-V": -0.18}, {"member": "HNMe2", "note": "0.7 per nm²; no bond to the surface; in r²SCAN+rVV10 its class is unchecked against measurements; in RPA+rSE its class is unchecked against measurements", "RPA+rSE": -0.44, "RPA": -0.27, "r²SCAN+rVV10": -0.39, "rev-vdW-DF2": -0.39, "RPBE-D3": -0.39, "HSE06-D3": -0.46, "ωB97M-V": -0.43}], "agreement": {"margin": 0.05, "all methods": {"on_each_member's_sign": {"agree": 2, "disagree": 0}, "on_each_pair's_order": {"agree": 1, "disagree": 0}}, "RPA against RPA+rSE": {"on_each_member's_sign": {"agree": 2, "disagree": 0}, "on_each_pair's_order": {"agree": 1, "disagree": 0}, "mean_difference": 0.13, "mean_absolute_difference_as_percent_of_the_mean_size": 41.9, "mean_absolute_difference_in_changes_between_members_as_percent_of_their_mean_size": 30.8}, "r²SCAN+rVV10 against RPA+rSE": {"on_each_member's_sign": {"agree": 2, "disagree": 0}, "on_each_pair's_order": {"agree": 1, "disagree": 0}, "mean_difference": 0.03, "mean_absolute_difference_as_percent_of_the_mean_size": 9.7, "mean_absolute_difference_in_changes_between_members_as_percent_of_their_mean_size": 15.4}, "rev-vdW-DF2 against RPA+rSE": {"on_each_member's_sign": {"agree": 2, "disagree": 0}, "on_each_pair's_order": {"agree": 1, "disagree": 0}, "mean_difference": 0.03, "mean_absolute_difference_as_percent_of_the_mean_size": 9.7, "mean_absolute_difference_in_changes_between_members_as_percent_of_their_mean_size": 15.4}, "RPBE-D3 against RPA+rSE": {"on_each_member's_sign": {"agree": 2, "disagree": 0}, "on_each_pair's_order": {"agree": 1, "disagree": 0}, "mean_difference": 0.04, "mean_absolute_difference_as_percent_of_the_mean_size": 12.9, "mean_absolute_difference_in_changes_between_members_as_percent_of_their_mean_size": 7.7}, "HSE06-D3 against RPA+rSE": {"on_each_member's_sign": {"agree": 2, "disagree": 0}, "on_each_pair's_order": {"agree": 1, "disagree": 0}, "mean_difference": -0.015, "mean_absolute_difference_as_percent_of_the_mean_size": 4.8, "mean_absolute_difference_in_changes_between_members_as_percent_of_their_mean_size": 3.8}, "ωB97M-V against RPA+rSE": {"on_each_member's_sign": {"agree": 2, "disagree": 0}, "on_each_pair's_order": {"agree": 1, "disagree": 0}, "mean_difference": 0.005, "mean_absolute_difference_as_percent_of_the_mean_size": 1.6, "mean_absolute_difference_in_changes_between_members_as_percent_of_their_mean_size": 3.8}}}]}